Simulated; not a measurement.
{"title": "Re dissolved in TaC", "series": ["Guests in TaC, between the sites", "Guests in TaC, on the Ta site", "Re in conducting carbides, between the sites", "Re in conducting carbides, on a metal's site"], "method": "Plane-wave PAW DFT in our DFT code, in a neutral periodic cell of the ideal crystal, of fixed size, at 0 K, with no zero-point energy or spin–orbit coupling. The learned potential PET-OMat-S 1.0 proposed starting structures, and gives none of the values. r²SCAN relaxed them with quicker settings: a 2×2×2 k-mesh, a smearing of 0.2 eV, coarser grids, larger cores for a host's late metals, and plane waves that fade out around 390 eV. r²SCAN's energies are single points at those structures, on a 5×5×5 mesh (interpolated from a coarser one) with that cutoff at 450 eV and a search for lower electronic and magnetic states, and are extrapolated from a smearing of 0.1 eV to none. PBEsol, RPBE and optB86b-vdW gave single points on the coarse mesh, with spin only where r²SCAN has moments and with those structures stretched to each one's own lattice, and take r²SCAN's correction for the mesh. Tantalum has 13 valence electrons.", "definitions": "A solution energy is that of putting one guest atom in the crystal, and is positive where that costs energy. The guest comes from hexagonal close-packed Re. A removed host atom goes to a reservoir at either of two limits. Each is where the host meets that pure element (body-centred cubic Ta; diamond) or, if that comes first, where the other element's vacancies cost nothing. Each method has its own limits, which are named as in r²SCAN. These are outer bounds, which ignore antisites, the host's other compounds and any that the guest would form. A relaxation volume is by how much the defect would swell a free crystal, from the cell's pressure. The strain energy is roughly what that swelling would take off the solution energy, and hasn't been taken off. A route's highest saddle includes the making of any vacancy, and so is its activation energy in equilibrium, along its easiest direction. Routes and sites that aren't listed aren't compared, and may be lower.", "known_errors": "These solution energies haven't been checked against measurements. Interstitials' barriers in compounds haven't been checked against measurements. In tests, a final mesh 1.6 times as dense moved 9 solution energies by 0.03 eV on average (0.9% of their size, and 0.06 eV at most). Cells of twice the size moved 15 solution energies by 0.05 eV on average (1.4% of their size, and 0.19 eV at most). VASP in our DFT code's place moved 9 solution energies by 0.01 eV on average (0.3% of their size, and 0.03 eV at most).", "host": {"name": "TaC", "structure": "rock salt", "space_group": "Fm-3m (225)", "r²SCAN lattice constants, Å": [4.462, 4.462, 4.462], "r²SCAN bulk modulus, GPa": 336, "supercell": "128 sites, at least 12.62 Å from their images", "formation energy, eV per atom": {"r²SCAN": -0.74, "PBEsol": -0.68, "RPBE": -0.65, "optB86b-vdW": -0.7}, "r²SCAN mean Bader charges, e": {"Ta": 2.01, "C": -2.01}, "r²SCAN chemical potentials, in eV from the pure elements'": {"Ta-rich (where C vacancies cost nothing)": {"Ta": -0.85, "C": -0.63}, "C-rich": {"Ta": -1.48, "C": 0.0}}}, "sites": {"on the Ta site": {"solution energy, eV": {"against pure Ta": {"r²SCAN": 2.94, "PBEsol": 2.87, "RPBE": 2.82, "optB86b-vdW": 2.86}, "Ta-rich (where C vacancies cost nothing)": {"r²SCAN": 2.09, "PBEsol": 1.93, "RPBE": 1.94, "optB86b-vdW": 2.07}, "C-rich": {"r²SCAN": 1.46, "PBEsol": 1.5, "RPBE": 1.52, "optB86b-vdW": 1.47}}, "agreement": "r²SCAN, PBEsol, RPBE and optB86b-vdW put its value against pure Ta from 2.82 to 2.94 eV, a spread of 4% of r²SCAN's value.", "in r²SCAN": {"guest's nearest atoms' distances, Å": {"C": [2.18, 2.18, 2.18, 2.29, 2.29, 2.29]}, "guest's Bader charge, e": 1.12, "guest's Bader volume, Å³": 12.9, "guest's moment, μB": 0.0, "relaxation volume, Å³": -1.7, "those distances in the perfect crystal, Å": {"C": [2.23, 2.23, 2.23, 2.23, 2.23, 2.23]}, "guest's distance from the site, Å": 0.14, "largest move of a host atom, Å": 0.05, "strain energy of the fixed cell, eV": 0.0, "atoms around the guest (x y z from it, Å)": "C -0.09 2.17 -0.09; C -0.09 -0.09 2.18; C 2.18 -0.09 -0.09; C -2.29 -0.09 -0.08; C -0.08 -0.09 -2.29; C -0.08 -2.29 -0.08; Ta -0.08 2.12 2.12; Ta 2.12 2.12 -0.08; Ta 2.12 -0.09 2.12; Ta -2.30 2.13 -0.08; Ta -0.08 2.13 -2.30; Ta -2.30 -0.09 2.14; Ta 2.14 -0.09 -2.31; Ta -0.08 -2.31 2.14; Ta 2.14 -2.31 -0.08; Ta -2.31 -0.08 -2.31; Ta -2.31 -2.31 -0.08; Ta -0.08 -2.31 -2.31"}}, "added, as an interstitial": {"solution energy, eV": {"r²SCAN": 10.56, "PBEsol": 10.75, "RPBE": 10.24, "optB86b-vdW": 10.52}, "agreement": "r²SCAN, PBEsol, RPBE and optB86b-vdW put it from 10.24 to 10.75 eV, a spread of 5% of r²SCAN's value.", "in r²SCAN": {"form": "The guest lies off the sites, 1.26 Å from the nearest. Empty or shared site: Ta (1.3 Å from the guest). An atom of Ta (2.3 Å from the guest) lies off the sites, 2.02 Å from an atom of C.", "guest's nearest atoms' distances, Å": {"C": [1.97, 1.97, 1.97], "Ta": [2.25, 2.55, 2.55, 2.55]}, "guest's Bader charge, e": 0.37, "guest's Bader volume, Å³": 13.0, "guest's moment, μB": 0.0, "relaxation volume, Å³": 27.0, "atoms around the guest (x y z from it, Å)": "C -1.71 0.69 0.69; C 0.69 -1.71 0.69; C 0.69 0.69 -1.71; Ta 1.30 1.30 1.30; Ta -1.70 -1.70 0.84; Ta -1.70 0.84 -1.70; Ta 0.84 -1.70 -1.70; C -1.50 -1.50 -1.50; C 0.77 0.77 3.18; C 0.77 3.18 0.77; C 3.18 0.77 0.77; Ta 0.73 -1.49 2.95; Ta -1.49 0.73 2.95; Ta 2.95 -1.49 0.73; Ta -1.49 2.95 0.73; Ta 0.73 2.95 -1.49; Ta 2.95 0.73 -1.49", "strain energy of the fixed cell, eV": 0.54}}}, "compared": {"Ta-rich (where C vacancies cost nothing)": {"lowest of these sites": {"r²SCAN": "Ta site", "PBEsol": "Ta site", "RPBE": "Ta site", "optB86b-vdW": "Ta site"}, "each route's highest saddle over the guest on its lowest site, eV": {"as an interstitial": {"r²SCAN": 9.49, "PBEsol": 9.71, "RPBE": 9.3, "optB86b-vdW": 9.4}}}, "C-rich": {"lowest of these sites": {"r²SCAN": "Ta site", "PBEsol": "Ta site", "RPBE": "Ta site", "optB86b-vdW": "Ta site"}, "each route's highest saddle over the guest on its lowest site, eV": {"as an interstitial": {"r²SCAN": 10.12, "PBEsol": 10.14, "RPBE": 9.71, "optB86b-vdW": 9.99}}}}, "run_times": ["r²SCAN relaxation of the perfect supercell, in our DFT code (128 atoms): 65 s on 16 vCPUs (AMD EPYC).", "r²SCAN single points at the full cutoff, on the fine mesh with a search for lower electronic states, and on the coarse mesh, in our DFT code (128 atoms): 529 s on 16 vCPUs (AMD EPYC).", "single points in PBEsol, RPBE, optB86b-vdW, in our DFT code (128 atoms): 109 s on 8 vCPUs (AMD EPYC).", "relaxations of a reference crystal or molecule in each functional, in our DFT code, 8 runs (1 to 8 atoms): 5 to 21 s each on 8 vCPUs (AMD EPYC).", "a search for single sites' forms with the learned potential PET-OMat-S 1.0, which only proposes structures (128 atoms): 137 s on 4 vCPUs (AMD EPYC).", "r²SCAN relaxations of one site, in our DFT code (128 atoms): 313 s on 8 vCPUs (AMD EPYC 9755).", "r²SCAN single points at the full cutoff, on the fine mesh with a search for lower electronic states, and on the coarse mesh, in our DFT code, 3 runs (128 to 129 atoms): 33 to 40 s each on one H100.", "single points in PBEsol, RPBE, optB86b-vdW, in our DFT code, 2 runs (128 to 129 atoms): 10 to 20 s each on one H100.", "a search for forms and paths with the learned potential PET-OMat-S 1.0, which only proposes structures (129 atoms): 745 s on 8 vCPUs (Intel Xeon).", "a stretch of the search for the lowest path, which is many r²SCAN relaxations and elastic bands, in our DFT code (129 atoms): 102 s on one H100."]}